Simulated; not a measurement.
{"property": "energy of slip along a plane", "host": "GaAs", "host_structure": "zinc-blende", "slip": "slip by 1/2[1 -1 0] on (1 1 1), in the shuffle set", "condition": "2×10²⁰ free holes per cm³", "series": ["The slip by 1/2[1 -1 0] on (1 1 1), in the shuffle set in zinc-blende GaAs, by free carriers"], "definition": "It's the generalised stacking-fault energy: the excess over the perfect crystal, for each unit of area, as the crystal above a plane slips on that below. Its highest value is the unstable fault energy, and isn't a dislocation's Peierls barrier. On the straight path the atoms and the cell relax only along the normal. Its second half mirrors its first. On the free path they also relax sideways, at right angles to the vector. No atom relaxes along the vector, and the plane keeps its smallest cell, so a lower route may exist. The carriers have a uniform background of opposite charge in place of dopants, in the neutral crystal's lattice. The smearing weakens their binding, and a deep level can draw only on the carriers of this short cell.", "method": "r²SCAN, with plane waves and PAW, in a leaning periodic cell of 14 atoms with no vacuum, and one slip plane in its 23 Å. The learned potential PET-MAD mapped 165 shifts, up to 1.4 Å to either side of the straight path, in the unstrained neutral crystal. Its lowest route gave the free path's starts. The plane waves faded out smoothly about a cutoff of 390 eV, with Gaussian smearing of 0.1 eV, and energies are taken to zero width. It was relaxed on 9×9×1 k-points, and its energy is on 20×20×2. The DFT code's search for lower electronic states ran on each final structure, and included magnetic ones. HSE06, PBEsol and LDA repeated the highest points as single points on r²SCAN's structures, at 300, 300 and 300 eV. The structures were scaled by 0.999 for PBEsol and 0.989 for LDA, which brings the pure host to that functional's own volume. HSE06 took the coarser mesh, and its energies add r²SCAN's change from that to the finer one. There is no spin–orbit coupling, and no vibration or temperature. Neighbours are listed out to 2.99 Å, or to 1.22 times the nearest one's distance if that is more.", "known_errors": "The energy of slip hasn't been checked against measurements. Cells half as long again moved six curves' tops by 0.3% on average. A search on a wider grid, with about four times the points, found no lower unbroken path for any of 20 curves drawn at random. The effect of strain or of carriers hasn't been checked against measurements.", "doubts": ["Some of these results are doubtful; see the notes after them."], "geometry_r2SCAN": {"vector_in_the_printed_cells_ang": [2.004, -3.471, 0.0], "its_length_ang": 4.008, "gap_between_the_atomic_planes_ang": 2.454}, "straight_path": {"highest_energy_mJ_per_m2": {"r2SCAN": 1344, "HSE06": 1342, "PBEsol": 1147, "LDA": 1201}, "agreement": "The methods agree on the sign. They span 197, or 16% of their mean size.", "its_share_of_the_vector": 0.5, "steepest_slope_r2SCAN_GPa": 11.28, "curve_r2SCAN": {"share_of_the_vector": [0.071, 0.143, 0.214, 0.286, 0.357, 0.429, 0.5], "energy_mJ_per_m2": [39.5, 158, 355, 627, 945, 1228, 1344], "restoring_stress_GPa": [2.73, 5.52, 8.28, 10.58, 11.14, 7.67, 0.0], "expansion_along_the_normal_ang": [0.0, 0.0, -0.01, 0.0, 0.02, 0.06, 0.08], "shortest_distance_across_the_plane_ang": ["Ga–As 2.46", "Ga–As 2.48", "Ga–As 2.53", "Ga–As 2.60", "Ga–As 2.71", "Ga–As 2.88", "Ga–As 3.07"]}, "at_the_highest_point_r2SCAN": {"on_the_coarser_mesh_mJ_per_m2": 1343, "nearest_inequivalent_atoms": [{"element": "Ga", "height_ang": -4.52, "neighbours_ang": "3 As at 2.453, 1 As at 2.475", "bader_charge_e": 0.74}, {"element": "As", "height_ang": -2.04, "neighbours_ang": "4 Ga at 2.476", "bader_charge_e": -0.68}, {"element": "Ga", "height_ang": -1.16, "neighbours_ang": "3 As at 2.476", "bader_charge_e": 0.77}, {"element": "As", "height_ang": 1.16, "neighbours_ang": "3 Ga at 2.493", "bader_charge_e": -0.79}, {"element": "Ga", "height_ang": 2.09, "neighbours_ang": "1 As at 2.461, 3 As at 2.493", "bader_charge_e": 0.74}, {"element": "As", "height_ang": 4.55, "neighbours_ang": "3 Ga at 2.454, 1 Ga at 2.461", "bader_charge_e": -0.74}], "cell_ang": [[4.008, 0.0, 0.0], [2.004, 3.471, 0.0], [-1.002, -0.578, 22.985]], "atoms_ang": ["As 0.000 0.000 1.188", "Ga 2.004 1.157 2.001", "As 2.004 1.157 4.462", "Ga 4.008 2.314 5.277", "As 4.008 2.314 7.752", "Ga 0.000 0.000 8.632", "As 3.006 1.735 10.958", "Ga 5.010 2.892 11.887", "As 5.010 2.892 14.348", "Ga 1.002 0.578 15.165", "As 1.002 0.578 17.624", "Ga 3.006 1.735 18.441", "As 3.006 1.735 20.899", "Ga 5.010 2.892 21.714"]}}, "free_path": {"highest_energy_mJ_per_m2": {"r2SCAN": 1245, "HSE06": 1247, "PBEsol": 1050, "LDA": 1097}, "agreement": "The methods agree on the sign. They span 197, or 17% of their mean size.", "its_share_of_the_vector": 0.5, "curve_r2SCAN": {"share_of_the_vector": [0.071, 0.143, 0.214, 0.286, 0.357, 0.429, 0.5, 0.571, 0.643, 0.714, 0.786, 0.857, 0.929], "energy_mJ_per_m2": [39.4, 157, 350, 610, 903, 1149, 1245, 1149, 903, 610, 350, 157, 39.4], "restoring_stress_GPa": [2.73, 5.44, 8.01, 9.95, 10.0, 6.45, 0.0, -6.45, -10.01, -9.95, -8.01, -5.44, -2.73], "expansion_along_the_normal_ang": [0.0, 0.0, -0.01, -0.02, -0.02, -0.02, -0.01, -0.02, -0.02, -0.02, -0.01, 0.0, 0.0], "move_to_the_side_ang": [0.0, -0.05, -0.11, -0.2, -0.33, -0.48, -0.54, -0.48, -0.33, -0.2, -0.11, -0.05, 0.0], "shortest_distance_across_the_plane_ang": ["Ga–As 2.46", "Ga–As 2.48", "Ga–As 2.52", "Ga–As 2.59", "Ga–As 2.70", "Ga–As 2.85", "Ga–As 3.03", "Ga–As 2.85", "Ga–As 2.70", "Ga–As 2.59", "Ga–As 2.52", "Ga–As 2.48", "Ga–As 2.46"]}, "at_the_highest_point_r2SCAN": {"on_the_coarser_mesh_mJ_per_m2": 1245, "nearest_inequivalent_atoms": [{"element": "Ga", "height_ang": -4.46, "neighbours_ang": "2 As at 2.452, 1 As at 2.458, 1 As at 2.471", "bader_charge_e": 0.75}, {"element": "As", "height_ang": -2.0, "neighbours_ang": "1 Ga at 2.429, 1 Ga at 2.471, 2 Ga at 2.496", "bader_charge_e": -0.69}, {"element": "Ga", "height_ang": -1.12, "neighbours_ang": "1 As at 2.429, 2 As at 2.496", "bader_charge_e": 0.77}, {"element": "As", "height_ang": 1.12, "neighbours_ang": "1 Ga at 2.459, 2 Ga at 2.520", "bader_charge_e": -0.8}, {"element": "Ga", "height_ang": 2.07, "neighbours_ang": "2 As at 2.458, 2 As at 2.520", "bader_charge_e": 0.74}, {"element": "As", "height_ang": 4.52, "neighbours_ang": "4 Ga at 2.455", "bader_charge_e": -0.75}], "cell_ang": [[4.008, 0.0, 0.0], [2.004, 3.471, 0.0], [-1.466, -0.846, 22.898]], "atoms_ang": ["As 0.147 0.085 1.236", "Ga 2.151 1.242 2.049", "As 2.171 1.254 4.509", "Ga 4.179 2.413 5.326", "As 4.008 2.314 7.789", "Ga -0.041 -0.024 8.663", "As 2.677 1.546 10.912", "Ga 4.643 2.681 11.856", "As 4.701 2.714 14.312", "Ga 0.692 0.399 15.129", "As 0.691 0.399 17.587", "Ga 2.694 1.556 18.404", "As 2.691 1.554 20.861", "Ga 4.695 2.711 21.676"]}}, "perfect_crystal_r2SCAN": {"space_group": "F-43m (216)", "unstrained_cell_to_which_the_indices_refer": {"a_ang": 5.668, "b_ang": 5.668, "c_ang": 5.668, "alpha": 90.0, "beta": 90.0, "gamma": 90.0}, "bulk_modulus_at_fixed_shape_and_sites_GPa": 72, "unstrained_gap_eV": 0.96, "atoms": [{"element": "As", "neighbours_ang": "4 Ga at 2.454", "bader_charge_e": -0.76}, {"element": "Ga", "neighbours_ang": "4 As at 2.454", "bader_charge_e": 0.77}]}, "notes_on_the_results": {"doubts": ["In HSE06 the DFT code warned of gap_may_close. That is a numerical caution on a cell with little or no gap, and not a finding."]}, "run_times": ["r²SCAN relaxation of the perfect crystal, in the DFT code (2 atoms): 9 s on 8 vCPUs (AMD EPYC).", "a search of paths of slip on the learned potential PET-MAD (8 atoms): 28 s on 16 vCPUs (AMD EPYC).", "r²SCAN single points of the perfect crystal, in the DFT code (14 atoms): 90 s on 8 vCPUs (AMD EPYC).", "r²SCAN relaxations and single points along a slip, in the DFT code, 3 runs (14 atoms): 87 to 1,522 s each on 16 vCPUs (AMD EPYC).", "HSE06 single points on r²SCAN's structures, in the DFT code (14 atoms): 155 s on 16 vCPUs (AMD EPYC).", "PBEsol search for the perfect crystal's volume, in the DFT code (2 atoms): 3 s on 8 vCPUs (AMD EPYC).", "PBEsol single points on r²SCAN's structures, in the DFT code (14 atoms): 75 s on 16 vCPUs (AMD EPYC).", "LDA search for the perfect crystal's volume, in the DFT code (2 atoms): 4 s on 8 vCPUs (AMD EPYC).", "LDA single points on r²SCAN's structures, in the DFT code (14 atoms): 100 s on 16 vCPUs (AMD EPYC)."]}